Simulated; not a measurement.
{"formula": "CmIO5", "space_group": "C2/c", "property": "effective masses", "method": {"name": "r²SCAN without spin–orbit coupling or phonons, as the bare bands' conductivity masses, averaged over each edge's carriers at 300 K", "program": "The DFT code and BoltzTraP2 26.3.1"}, "notes": ["A carrier's mass is the harmonic mean over directions.", "The distance to the next band is the least at one k-point, among the states within 0.1 eV of the edge.", "The moments are held in their order, which a real crystal may have lost at 300 K. Another order, even of nearly the same energy, can halve or double a heavy mass.", "In reality an actinide's 5f bands are much changed by spin–orbit coupling and by correlation, which are left out, so the figures for any edge that is made of them are only a rough guide.", "Coordinates of k are in the reciprocal axes of the conventional cell.", "The remaining notes are on the crystal's structure and ground state.", "Rough estimates, from structures that learned potentials relaxed, put some other structures of this formula higher, and DFT didn't calculate them.", "Nearly all the compounds of Cm from which the hull is built are copies of like elements' compounds, so a missing competing phase is likelier than usual.", "The gap in r²SCAN is typically 20 to 30% too narrow, by our tests.", "With spin–orbit coupling a gap in r²SCAN is usually too narrow, so it needn't be nearer the real one than the gap without.", "r²SCAN can choose the wrong magnetic order, or give one to a crystal that really has none."], "caution": "Some of these results are doubtful; see the notes after them.", "values": {"electron_mass_mₑ": 0.51, "electron_masses_by_direction_mₑ": {"normal to the bc plane": 0.35, "along b": 0.56, "along c": 0.84}, "electron_density_of_states_mass_mₑ": 0.54, "effective_density_of_conduction_states_at_300_K_per_cm3": 1e+19, "conduction_bottom_at": "Γ", "distance_to_the_next_conduction_band_of_its_spin_eV": 1.79, "hole_mass_mₑ": 5.2, "hole_masses_by_direction_mₑ": {"at 7° from a": 2.6, "along b": 5.8, "at 7° from the normal to the ab plane": 38}, "hole_density_of_states_mass_mₑ": 8.2, "effective_density_of_valence_states_at_300_K_per_cm3": 5.9e+20, "valence_top_at": "zone-boundary point k = (0, 0, 0.5)", "distance_to_the_next_valence_band_of_its_spin_eV": 0.02}, "structure": {"cell": {"a": 9.01, "b": 6.524, "c": 7.677, "beta": 115.3}, "sites": [["Cm", "4e", 0, 0.4602, 0.25], ["I", "4a", 0, 0, 0], ["O", "4e", 0, 0.0787, 0.25], ["O", "8f", 0.0088, 0.2839, 0.9711], ["O", "8f", 0.2225, 0.0126, 0.6138]], "relaxed_in": "r²SCAN", "starting_structure": "a guess, made by putting other elements into another crystal's structure, with its cell estimated from like compounds, by learned potentials and a fit to DFT's volumes"}, "ground_state": {"method": "r²SCAN", "program": "dft", "energy_above_hull_meV_per_atom": 24, "magnetic_order": "antiferromagnetic"}, "notes_on_the_results": {"notes": ["The gap of these bands, 1.60 eV, is well under HSE06's, 2.85, so their edges may be other states than the real ones, or have other shapes."], "on_the_method": {"known_error": "We have no test on magnets or on bands as narrow as its holes', whose masses depend strongly on the functional, and whose real carriers often hop as small polarons."}}, "run_times": {"this_property": ["r²SCAN single point with band energies, 5 runs (14 atoms, 192 k-points, spin-polarised): from 29 s (bands at 78 k-points) to 77 s (bands at 291 k-points) on 16 vCPUs (AMD EPYC), summing to 4.5 min.", "BoltzTraP2, band interpolation and Boltzmann transport (14 atoms, 12 bands, 589 irreducible k-points): 8 s on 4 vCPUs (Intel Xeon).", "Together these used 73 vCPU-minutes."]}}